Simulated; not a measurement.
{"material": "amorphous Al₇₂Si₂₃Y₅ oxide", "family": "silicate, aluminate and oxynitride glasses", "design": {"Al": 72, "Mg": 0, "Sr": 0, "La": 0, "Y": 5, "Sc": 0, "Ta": 0, "Ti": 0, "nitrogen": 0}, "nominal_atomic_percent": {"Al": 27.53, "Si": 8.79, "Y": 1.91, "O": 61.76}, "method": "One small cell of this glass, which a learned potential quenched from the melt. r²SCAN in the DFT code relaxed the atoms without spin, in a cell whose volume the potential had set, and HSE06 was run on the result. A gap lies between a cell's highest filled and lowest empty levels at Γ, so tail and defect states count. The formation energy is from the elements' crystals and O₂ and N₂ molecules, with no correction. The quench is many orders of magnitude faster than any real melt's, and the glass has no hydrogen or pores, so a deposited film may be denser or lighter. This composition may crystallise or unmix when it is really melted.", "check_against_measurements": "None of these values has been checked against measurements.", "atoms_in_the_cell": {"Al": 22, "O": 50, "Si": 7, "Y": 2}, "shows_crystalline_order": false, "formation_energy_ev_per_atom": -3.106, "r2scan_gap_ev": 4.494, "hse06_gap_ev": 5.595, "relaxation": {"converged": true, "steps": 9, "energy_change_ev": -0.061, "largest_force_left_ev_per_angstrom": 0.041}, "structure_from_the_learned_potential": {"cubic_cell_side_angstrom": 9.995, "positions_angstrom": {"Al": [[2.109, 1.819, 7.1], [6.967, 0.674, 4.522], [5.154, 1.659, 1.972], [7.069, 6.763, 9.649], [8.002, 3.974, 1.492], [5.504, 8.735, 1.308], [2.114, 8.651, 5.76], [8.478, 5.819, 6.479], [1.349, 5.972, 7.64], [4.779, 8.874, 8.535], [6.475, 1.533, 7.497], [3.265, 6.677, 3.138], [7.459, 4.14, 8.372], [2.864, 2.52, 0.102], [4.656, 9.34, 4.037], [4.015, 6.559, 6.358], [0.234, 7.465, 4.305], [1.905, 2.685, 2.567], [9.47, 4.603, 3.632], [4.393, 3.862, 8.257], [8.866, 2.441, 6.494], [9.521, 8.452, 7.329]], "O": [[7.79, 8.701, 7.173], [9.741, 4.965, 1.794], [1.416, 4.719, 6.415], [9.466, 5.938, 4.817], [2.447, 7.25, 6.892], [3.36, 9.557, 5.042], [5.173, 7.793, 7.078], [3.149, 2.62, 8.316], [8.773, 2.375, 1.857], [8.35, 4.105, 6.857], [7.122, 6.692, 5.632], [0.909, 1.293, 2.789], [1.57, 3.488, 0.92], [5.69, 7.894, 9.752], [9.727, 6.697, 7.387], [5.377, 0.307, 7.823], [2.182, 6.051, 1.838], [3.458, 2.183, 1.836], [0.41, 2.147, 7.414], [6.049, 3.171, 1.683], [9.428, 7.838, 2.838], [5.362, 0.378, 0.869], [4.622, 5.395, 2.44], [1.27, 5.541, 9.356], [8.495, 0.506, 3.806], [1.97, 7.441, 4.179], [4.416, 8.193, 2.643], [6.986, 8.272, 2.207], [7.732, 4.642, 3.173], [5.496, 0.89, 3.533], [4.112, 5.179, 7.301], [3.181, 8.793, 9.267], [5.984, 3.173, 8.068], [8.106, 1.591, 8.074], [7.268, 5.884, 8.179], [2.231, 0.061, 7.245], [0.293, 8.654, 5.7], [2.357, 2.427, 5.499], [9.063, 9.939, 1.318], [1.503, 4.053, 3.665], [8.354, 3.689, 9.772], [4.215, 4.074, 0.045], [9.698, 3.172, 4.957], [8.488, 7.55, 0.265], [0.362, 9.165, 8.707], [6.24, 9.04, 4.99], [7.201, 1.75, 5.841], [6.566, 5.439, 0.805], [4.418, 6.536, 4.652], [1.795, 1.046, 9.758]], "Si": [[5.235, 4.534, 1.238], [1.187, 5.176, 0.942], [6.597, 8.092, 6.308], [9.34, 1.04, 2.575], [1.914, 9.662, 8.83], [8.555, 8.379, 1.627], [1.303, 3.612, 5.276]], "Y": [[9.534, 1.726, 9.59], [6.398, 6.353, 3.517]]}}, "structure_relaxed_by_dft": {"cubic_cell_side_angstrom": 9.995, "positions_angstrom": {"Al": [[2.107, 1.816, 7.089], [6.949, 0.677, 4.538], [5.144, 1.651, 1.982], [7.06, 6.768, 9.661], [8.011, 3.996, 1.471], [5.484, 8.751, 1.312], [2.117, 8.673, 5.764], [8.535, 5.797, 6.42], [1.367, 5.961, 7.635], [4.778, 8.867, 8.529], [6.471, 1.53, 7.524], [3.263, 6.689, 3.13], [7.441, 4.173, 8.366], [2.853, 2.504, 0.097], [4.654, 9.318, 4.05], [4.02, 6.562, 6.364], [0.255, 7.472, 4.298], [1.893, 2.667, 2.573], [9.49, 4.592, 3.606], [4.389, 3.866, 8.264], [8.862, 2.446, 6.501], [9.528, 8.435, 7.336]], "O": [[7.798, 8.711, 7.18], [9.743, 4.989, 1.771], [1.414, 4.713, 6.405], [9.499, 5.926, 4.794], [2.449, 7.256, 6.883], [3.383, 9.562, 5.065], [5.196, 7.782, 7.081], [3.15, 2.622, 8.316], [8.788, 2.402, 1.865], [8.339, 4.109, 6.861], [7.159, 6.695, 5.622], [0.903, 1.274, 2.81], [1.561, 3.478, 0.924], [5.689, 7.906, 9.762], [9.73, 6.681, 7.384], [5.35, 0.32, 7.835], [2.186, 6.06, 1.823], [3.448, 2.171, 1.837], [0.414, 2.163, 7.414], [6.035, 3.161, 1.682], [9.415, 7.842, 2.849], [5.358, 0.392, 0.855], [4.629, 5.392, 2.449], [1.277, 5.522, 9.344], [8.478, 0.539, 3.815], [1.985, 7.456, 4.179], [4.413, 8.2, 2.647], [6.972, 8.267, 2.202], [7.745, 4.635, 3.173], [5.49, 0.865, 3.532], [4.094, 5.183, 7.312], [3.185, 8.788, 9.269], [5.982, 3.175, 8.085], [8.113, 1.581, 8.065], [7.232, 5.9, 8.19], [2.23, 0.067, 7.246], [0.297, 8.658, 5.704], [2.359, 2.422, 5.484], [9.035, 9.951, 1.331], [1.481, 4.042, 3.664], [8.351, 3.684, 9.75], [4.204, 4.079, 0.055], [9.697, 3.153, 4.961], [8.487, 7.543, 0.278], [0.377, 9.154, 8.701], [6.247, 9.032, 5.002], [7.176, 1.755, 5.855], [6.581, 5.414, 0.808], [4.421, 6.548, 4.658], [1.792, 1.037, 9.747]], "Si": [[5.234, 4.528, 1.239], [1.196, 5.175, 0.927], [6.619, 8.078, 6.314], [9.326, 1.058, 2.58], [1.92, 9.661, 8.822], [8.547, 8.384, 1.639], [1.295, 3.602, 5.273]], "Y": [[9.532, 1.737, 9.579], [6.401, 6.359, 3.508]]}}, "run_times": ["a learned potential's quench at 7 K/ps in LAMMPS, 4 melts to a run, 4 runs (400 to 403 atoms): 2,579 to 3,887 s each on 4 vCPUs (AMD EPYC).", "a learned potential's quench of 6 small cells in LAMMPS (81 atoms): 257 s on 4 vCPUs (AMD EPYC).", "r²SCAN relaxation, 6 runs (81 atoms): 14 to 72 s each on 16 vCPUs (Intel Xeon).", "r²SCAN single point, 6 runs (81 atoms): 7 to 16 s each on 16 vCPUs (Intel Xeon).", "HSE06 single point, 6 runs (81 atoms): 18 to 46 s each on 16 vCPUs (Intel Xeon)."]}